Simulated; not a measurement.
{"material": "I4₁/amd WB(001) on F-43m LiAlGe(110)", "family": "metals on semiconductors and insulators", "design": {"substrate": "LiAlGe", "film": "WB", "fit": 1}, "method": "One abrupt interface between two stoichiometric slabs in vacuum, at 0 K, with the film strained to the substrate. Indices are on the axes of each space group's standard setting. Each crystal was relaxed beforehand in r²SCAN+rVV10 in VASP. The learned potential PET-MAD ranked its faces and endings, and with D3 chose the arrangement, and but for magnetic metals and some other magnets set the film's thinning and inner displacements and each slab's far face, which DFT holds as they are. r²SCAN+rVV10 in our DFT code (PAW, 480 eV, dipole correction) relaxed up to 6 Å on each side of the interface, and the same atoms of each slab alone, for up to three pairs of endings. The values are those of the pair with the highest work of separation less the cost of its two cuts, which is the potential's less what the bare slabs gain in DFT. Band edges are those of the unstrained bulk crystals in HSE06, plus any spin–orbit shift from r²SCAN in VASP, lined up by the atoms' potentials in each slab's middle, and followed to the interface along any field there.", "check_against_measurements": {"summary": "The barriers were compared with published measurements on 249 pairs, whatever face was measured and with a pair's two barriers related by its measured gap, and were 0.45 eV off for electrons and 0.53 for holes (root mean square), with the largest misses on wide gaps. Their differences between two substrates under one metal beat predicting none, though for electrons only narrowly without the gaps of over 5 eV, but those between two metals on one substrate didn't: they were 0.44 eV off against 0.38, though 70% of those measured at 0.2 eV or more had the right sign. The works were compared with those of 62 pairs, mostly from liquid drops on ceramics or glass and then raised by 28% (the median by which the solid metals' calculated surface energies exceed their liquids' measured surface tensions), and were 0.76 J/m² too high on average, most of all on nitrides, SiC and diamond, and their differences were worse than predicting none (1.04 against 0.54 J/m²). The dipole is unchecked. Where two metals' barriers were calculated to differ by 0.65 eV or more, the measured difference was typically a third of that, so a ranking of metals is the calculation's, and may not hold in real contacts. The 25 electron barriers that were calculated at 0.6 eV or less, with 1.5 eV or more for holes, were 0.5 eV too low on average. About a fifth of the library was added after this comparison: most of its magnets, ordered alloys and semimetals, every crystal of over 24 atoms, and those with Pr, Nd or a noble gas. Eleven electron barriers with those metals, seven of them Cr's, were then 0.77 eV off, or 0.43 without Cr on BN, which was 2.2 eV too low. Three more were stopped unfinished.", "properties": {"electron barrier": {"bar": "missed, with an error in a change of substrate of 0.63 eV, against a bar of 0.40 and 1.31 for predicting no change", "least_change_taken_as_resolved": "0.65 eV"}, "hole barrier": {"bar": "missed, with an error in a change of substrate of 0.80 eV, against a bar of 0.40 and 1.71 for predicting no change", "least_change_taken_as_resolved": "0.8 eV"}}, "failed": {"a barrier's change between two metals on one substrate": "an error of 0.44 eV, against a bar of 0.40 and 0.38 for predicting no change", "work of separation": "an error in a change of 1.04 J/m², against a bar of 0.45 and 0.54 for predicting no change"}}, "known_limit": "Against measurements of liquid metals on crystals with a gap, this method's works of separation did worse than predicting no change. They are those of ideal, clean faces, and can be many times the measured ones, above all on diamond, SiC and nitrides. Our DFT code often warns that a k-mesh, which is shifted off Γ, lacks the crystal's symmetry. For 107 bulk crystals with that warning, the HSE06 gaps were within 0.1 eV of VASP's. Its effect on the slabs is untested.", "warnings": ["Nothing tests how far the two crystals would react in time, or whether this interface could be grown. Other faces, endings or oxygen contents can give very different values."], "caution": "Some of these results are doubtful; see the notes after them.", "substrate": {"formula": "LiAlGe", "space_group": "F-43m", "lattice_lengths_A": [5.951, 5.951, 5.951], "face": "(110)", "cells_in_the_ending": 1, "outer_planes_before_relaxing": "LiAlGe, LiAlGe at 2.1 Å", "on_the_relaxed_bare_face": "each element's outermost atom lies at a depth of 0.0 Å for Li, 0.2 Å for Ge and 0.8 Å for Al", "hse06_gap_eV": 0.32, "r2scan_rvv10_gap_without_spin_orbit_coupling_eV": 0.25, "spin_orbit_coupling_included": true, "bare_ionisation_energy_eV": 3.89, "bare_electron_affinity_eV": 3.57}, "film": {"formula": "WB", "space_group": "I4_1/amd", "lattice_lengths_A": [3.123, 3.123, 16.836], "face": "(001)", "cells_in_the_ending": 1, "outer_planes_before_relaxing": "B, W at 0.7 Å, W at 2.5 Å", "on_the_relaxed_bare_face": "each element's outermost atom lies at a depth of 0.0 Å for B and 0.5 Å for W", "note": "The lattice lengths are the unstrained crystal's, and the bare levels the strained film's.", "bare_work_function_eV": 4.68}, "fit": "8 cells of WB(001) on 3 of LiAlGe(110), with [010] along [001], in 75.1 Å² and 195 atoms; the film is strained by +1.1% and −4.7% in the plane and +1.8% along its normal", "values": {"electron_barrier_eV": 0.17, "hole_barrier_eV": 0.16, "work_of_separation_J_per_m2": 2.1, "shortest_distance_across_A": 2.13, "interface_dipole_eV": 0.94}, "standard_errors": {}, "definitions": {"electron_barrier_eV": "The substrate's conduction edge less the Fermi level.", "hole_barrier_eV": "The Fermi level less the substrate's valence edge.", "work_of_separation_J_per_m2": "The energy to part the interface into two relaxed slabs, with the film still strained.", "shortest_distance_across_A": "The shortest distance between an atom of the substrate and one of the film.", "interface_dipole_eV": "How far joining raises the film's levels against the substrate's, from where a common vacuum level puts them."}, "search": ["the learned potential PET-MAD, with D3's dispersion, relaxed 32 placings, and has a work of separation of 2.25 J/m² for this one", "LiAlGe ends, before relaxing and in one cell of its face, in LiAlGe, LiAlGe at 2.1 Å", "WB ends, before relaxing and in one cell of its face, in B, W at 0.7 Å, W at 2.5 Å"], "other_endings": [], "bonding": "shortest distance across 2.13 Å (B–Ge, the film's atom first); contacts within 1.17 times their covalent radii and 0.7 Å of both atoms' shortest: B–Ge 2.7 per nm² at 2.13–2.14 Å, B–Li 5.3 per nm² at 2.25–2.38 Å, B–Al 5.3 per nm² at 2.28 Å, W–Ge 5.3 per nm² at 2.64–2.78 Å, W–Al 8.0 per nm² at 2.66–2.95 Å, W–Li 8.0 per nm² at 2.71–2.85 Å", "structure": {"cell_A": [[0.0, 5.951, 0.0], [-12.625, 0.0, 0.0], [0.0, 0.0, 48.0]], "symbols": "Li Al Ge Li Al Ge Li Al Ge Li Al Ge Li Al Ge Li Al Ge Li Al Ge Li Al Ge Li Al Ge Li Al Ge Li Al Ge Li Al Ge Li Al Ge Li Al Ge Li Al Ge Li Al Ge Li Al Ge Li Al Ge Li Al Ge Li Al Ge Li Al Ge Li Al Ge Li Al Ge Li Al Ge Li Al Ge Li Al Ge Li Al Ge Li Al Ge Li Al Ge Li Al Ge Li Al Ge Li Al Ge Li Al Ge B W W B B W W B B W W B B W W B B W W B B W W B B W W B B W W B B W W B B W W B B W W B B W W B B W W B B W W B B W W B B W W B B W W B B W W B B W W B B W W B B W W B B W W B B W W B B W W B", "substrate_atoms": 99, "positions_from_the_learned_potential_A": [[-8.42, 5.79, 6.67], [-8.42, 2.59, 7.45], [-6.31, 1.44, 6.89], [-6.31, 3.01, 9.14], [-6.31, 0.06, 9.04], [-8.42, 4.51, 9.08], [-8.42, 5.95, 11.2], [-8.42, 2.97, 11.19], [-6.31, 1.48, 11.22], [-6.31, 2.98, 13.3], [-6.31, 0.0, 13.3], [-8.42, 4.46, 13.3], [-8.42, 5.95, 15.41], [-8.42, 2.98, 15.41], [-6.31, 1.49, 15.41], [-6.31, 2.98, 17.51], [-6.31, 0.0, 17.51], [-8.42, 4.46, 17.51], [-8.42, 0.0, 19.62], [-8.42, 2.98, 19.62], [-6.31, 1.49, 19.62], [-6.31, 2.98, 21.72], [-6.31, 5.95, 21.72], [-8.42, 4.46, 21.72], [-8.44, 0.02, 23.79], [-8.43, 2.97, 23.81], [-6.31, 1.49, 23.78], [-6.31, 2.92, 25.85], [-6.31, 5.89, 25.77], [-8.42, 4.44, 25.89], [-8.1, 5.74, 28.01], [-8.2, 3.08, 28.02], [-6.31, 1.42, 27.94], [-4.21, 5.79, 6.67], [-4.21, 2.59, 7.45], [-2.1, 1.44, 6.89], [-2.1, 3.01, 9.14], [-2.1, 0.06, 9.04], [-4.21, 4.51, 9.08], [-4.21, 5.95, 11.2], [-4.21, 2.97, 11.19], [-2.1, 1.48, 11.22], [-2.1, 2.98, 13.3], [-2.1, 0.0, 13.3], [-4.21, 4.46, 13.3], [-4.21, 5.95, 15.41], [-4.21, 2.98, 15.41], [-2.1, 1.49, 15.41], [-2.1, 2.98, 17.51], [-2.1, 0.0, 17.51], [-4.21, 4.46, 17.51], [-4.21, 0.0, 19.62], [-4.21, 2.98, 19.62], [-2.1, 1.49, 19.62], [-2.1, 2.98, 21.72], [-2.1, 5.95, 21.72], [-4.21, 4.46, 21.72], [-4.19, 0.02, 23.79], [-4.19, 2.96, 23.81], [-2.11, 1.52, 23.85], [-1.93, 2.89, 26.16], [-2.07, 5.9, 25.9], [-4.21, 4.44, 25.88], [-4.52, 5.74, 28.0], [-4.42, 3.08, 28.02], [-2.59, 1.28, 28.09], [-0.0, 5.79, 6.67], [-0.0, 2.59, 7.45], [-10.52, 1.44, 6.89], [-10.52, 3.01, 9.14], [-10.52, 0.06, 9.04], [-12.62, 4.51, 9.08], [-12.62, 5.95, 11.2], [-12.62, 2.97, 11.19], [-10.52, 1.48, 11.22], [-10.52, 2.98, 13.3], [-10.52, 0.0, 13.3], [0.0, 4.46, 13.3], [0.0, 5.95, 15.41], [0.0, 2.98, 15.41], [-10.52, 1.49, 15.41], [-10.52, 2.98, 17.51], [-10.52, 0.0, 17.51], [0.0, 4.46, 17.51], [0.0, 0.0, 19.62], [0.0, 2.98, 19.62], [-10.52, 1.49, 19.62], [-10.52, 2.98, 21.72], [-10.52, 5.95, 21.72], [0.0, 4.46, 21.72], [-0.0, 0.04, 23.79], [-0.0, 3.01, 23.82], [-10.52, 1.52, 23.85], [-10.69, 2.89, 26.16], [-10.56, 5.9, 25.9], [-0.0, 4.5, 25.82], [-12.61, 4.46, 28.21], [-12.62, 1.56, 28.23], [-10.02, 1.28, 28.1], [-7.88, 1.47, 41.33], [-9.46, 5.93, 40.84], [-7.88, 1.47, 38.98], [-9.46, 2.96, 38.33], [-9.46, 1.47, 37.25], [-11.04, 5.93, 36.53], [-9.44, 1.47, 34.73], [-7.87, 2.96, 34.0], [-9.44, 2.96, 32.97], [-11.01, 1.47, 32.29], [-9.51, 2.95, 30.34], [-11.11, 1.47, 29.91], [-4.73, 1.47, 41.33], [-6.31, 5.93, 40.84], [-4.73, 1.47, 38.98], [-6.31, 2.96, 38.33], [-6.31, 1.47, 37.25], [-7.88, 5.93, 36.53], [-6.31, 1.46, 34.72], [-4.74, 2.96, 34.0], [-6.31, 2.96, 32.94], [-7.87, 1.47, 32.24], [-6.31, 2.96, 30.26], [-7.91, 1.46, 29.92], [-1.57, 1.47, 41.33], [-3.15, 5.93, 40.84], [-1.57, 1.47, 38.98], [-3.15, 2.96, 38.33], [-3.15, 1.47, 37.25], [-4.73, 5.93, 36.53], [-3.17, 1.47, 34.73], [-1.58, 2.95, 34.04], [-3.18, 2.96, 32.97], [-4.74, 1.47, 32.24], [-3.11, 2.95, 30.33], [-4.71, 1.46, 29.92], [-11.04, 1.47, 41.33], [-12.62, 5.93, 40.84], [-11.04, 1.47, 38.98], [-12.62, 2.96, 38.33], [-12.62, 1.47, 37.25], [-1.57, 5.93, 36.53], [-12.62, 1.47, 34.73], [-11.03, 2.95, 34.04], [-12.62, 2.96, 32.98], [-1.6, 1.47, 32.29], [-12.62, 2.99, 30.5], [-1.51, 1.47, 29.91], [-7.88, 4.44, 41.33], [-9.46, 2.96, 40.84], [-7.88, 4.44, 38.98], [-9.46, 5.93, 38.33], [-9.46, 4.44, 37.25], [-11.04, 2.95, 36.53], [-9.44, 4.44, 34.73], [-7.87, 5.93, 33.99], [-9.43, 5.93, 32.96], [-11.01, 4.44, 32.31], [-9.51, 5.93, 30.37], [-11.07, 4.45, 29.95], [-4.73, 4.44, 41.33], [-6.31, 2.96, 40.84], [-4.73, 4.44, 38.98], [-6.31, 5.93, 38.33], [-6.31, 4.44, 37.25], [-7.88, 2.95, 36.53], [-6.31, 4.44, 34.71], [-4.74, 5.93, 33.99], [-6.31, 5.93, 32.93], [-7.87, 4.43, 32.22], [-6.31, 0.0, 30.29], [-7.92, 4.45, 29.84], [-1.57, 4.44, 41.33], [-3.15, 2.96, 40.84], [-1.57, 4.44, 38.98], [-3.15, 5.93, 38.33], [-3.15, 4.44, 37.25], [-4.73, 2.95, 36.53], [-3.17, 4.44, 34.73], [-1.58, 5.93, 34.04], [-3.18, 5.93, 32.96], [-4.74, 4.43, 32.22], [-3.11, 5.93, 30.37], [-4.7, 4.45, 29.84], [-11.04, 4.44, 41.33], [-12.62, 2.96, 40.84], [-11.04, 4.44, 38.98], [-12.62, 5.93, 38.33], [-12.62, 4.44, 37.25], [-1.57, 2.95, 36.53], [-12.62, 4.44, 34.74], [-11.03, 5.93, 34.04], [-12.62, 5.93, 32.97], [-1.61, 4.44, 32.31], [-12.62, 5.91, 30.5], [-1.54, 4.45, 29.95]], "relaxed_positions_A": [[-8.42, 5.79, 6.67], [-8.42, 2.59, 7.45], [-6.31, 1.44, 6.89], [-6.31, 3.01, 9.14], [-6.31, 0.06, 9.04], [-8.42, 4.51, 9.08], [-8.42, 5.95, 11.2], [-8.42, 2.97, 11.19], [-6.31, 1.48, 11.22], [-6.31, 2.98, 13.3], [-6.31, 0.0, 13.3], [-8.42, 4.46, 13.3], [-8.42, 5.95, 15.41], [-8.42, 2.98, 15.41], [-6.31, 1.49, 15.41], [-6.31, 2.98, 17.51], [-6.31, 0.0, 17.51], [-8.42, 4.46, 17.51], [-8.42, 0.0, 19.62], [-8.42, 2.98, 19.62], [-6.31, 1.49, 19.62], [-6.31, 2.98, 21.72], [-6.31, 5.95, 21.72], [-8.42, 4.46, 21.72], [-8.44, 0.03, 23.79], [-8.43, 2.98, 23.81], [-6.31, 1.51, 23.78], [-6.31, 2.95, 25.85], [-6.31, 5.93, 25.77], [-8.43, 4.47, 25.9], [-8.03, 5.69, 28.06], [-8.21, 3.08, 28.07], [-6.31, 1.44, 27.96], [-4.21, 5.79, 6.67], [-4.21, 2.59, 7.45], [-2.1, 1.44, 6.89], [-2.1, 3.01, 9.14], [-2.1, 0.06, 9.04], [-4.21, 4.51, 9.08], [-4.21, 5.95, 11.2], [-4.21, 2.97, 11.19], [-2.1, 1.48, 11.22], [-2.1, 2.98, 13.3], [-2.1, 0.0, 13.3], [-4.21, 4.46, 13.3], [-4.21, 5.95, 15.41], [-4.21, 2.98, 15.41], [-2.1, 1.49, 15.41], [-2.1, 2.98, 17.51], [-2.1, 0.0, 17.51], [-4.21, 4.46, 17.51], [-4.21, 0.0, 19.62], [-4.21, 2.98, 19.62], [-2.1, 1.49, 19.62], [-2.1, 2.98, 21.72], [-2.1, 5.95, 21.72], [-4.21, 4.46, 21.72], [-4.18, 0.03, 23.79], [-4.19, 2.98, 23.81], [-2.11, 1.54, 23.85], [-1.93, 2.92, 26.2], [-2.08, 5.94, 25.87], [-4.19, 4.47, 25.9], [-4.59, 5.69, 28.06], [-4.41, 3.08, 28.07], [-2.65, 1.23, 28.16], [-0.0, 5.79, 6.67], [-0.0, 2.59, 7.45], [-10.52, 1.44, 6.89], [-10.52, 3.01, 9.14], [-10.52, 0.06, 9.04], [-12.62, 4.51, 9.08], [-12.62, 5.95, 11.2], [-12.62, 2.97, 11.19], [-10.52, 1.48, 11.22], [-10.52, 2.98, 13.3], [-10.52, 0.0, 13.3], [0.0, 4.46, 13.3], [0.0, 5.95, 15.41], [0.0, 2.98, 15.41], [-10.52, 1.49, 15.41], [-10.52, 2.98, 17.51], [-10.52, 0.0, 17.51], [0.0, 4.46, 17.51], [0.0, 0.0, 19.62], [0.0, 2.98, 19.62], [-10.52, 1.49, 19.62], [-10.52, 2.98, 21.72], [-10.52, 5.95, 21.72], [0.0, 4.46, 21.72], [0.0, 0.08, 23.75], [0.0, 3.03, 23.83], [-10.52, 1.54, 23.85], [-10.69, 2.92, 26.2], [-10.55, 5.94, 25.87], [0.0, 4.56, 25.82], [-12.62, 4.38, 28.22], [-12.62, 1.49, 28.28], [-9.96, 1.23, 28.16], [-7.89, 1.43, 41.38], [-9.46, 5.89, 40.89], [-7.88, 1.42, 39.03], [-9.46, 2.91, 38.38], [-9.46, 1.42, 37.31], [-11.04, 5.89, 36.58], [-9.45, 1.42, 34.79], [-7.88, 2.92, 34.05], [-9.44, 2.91, 33.0], [-11.01, 1.42, 32.33], [-9.5, 2.91, 30.41], [-11.09, 1.42, 29.97], [-4.73, 1.43, 41.38], [-6.31, 5.89, 40.89], [-4.73, 1.42, 39.03], [-6.31, 2.91, 38.38], [-6.31, 1.42, 37.31], [-7.89, 5.89, 36.58], [-6.31, 1.42, 34.79], [-4.74, 2.92, 34.05], [-6.31, 2.92, 32.99], [-7.87, 1.42, 32.32], [-6.31, 2.91, 30.32], [-7.92, 1.42, 30.04], [-1.57, 1.43, 41.38], [-3.15, 5.89, 40.89], [-1.57, 1.42, 39.03], [-3.15, 2.91, 38.38], [-3.15, 1.42, 37.31], [-4.73, 5.89, 36.58], [-3.16, 1.42, 34.79], [-1.58, 2.9, 34.08], [-3.18, 2.91, 33.0], [-4.75, 1.42, 32.32], [-3.12, 2.91, 30.41], [-4.7, 1.42, 30.04], [-11.04, 1.43, 41.38], [-12.62, 5.89, 40.89], [-11.04, 1.42, 39.03], [-12.62, 2.91, 38.38], [-12.62, 1.42, 37.31], [-1.57, 5.89, 36.58], [-12.62, 1.42, 34.79], [-11.04, 2.9, 34.08], [-12.62, 2.91, 33.0], [-1.6, 1.42, 32.33], [-12.62, 2.93, 30.51], [-1.53, 1.42, 29.97], [-7.89, 4.4, 41.38], [-9.46, 2.91, 40.89], [-7.88, 4.4, 39.03], [-9.46, 5.89, 38.38], [-9.46, 4.4, 37.31], [-11.04, 2.91, 36.58], [-9.45, 4.4, 34.79], [-7.88, 5.88, 34.04], [-9.44, 5.88, 33.0], [-11.01, 4.4, 32.37], [-9.49, 5.88, 30.41], [-11.07, 4.4, 30.03], [-4.73, 4.4, 41.38], [-6.31, 2.91, 40.89], [-4.73, 4.4, 39.03], [-6.31, 5.89, 38.38], [-6.31, 4.4, 37.31], [-7.89, 2.91, 36.58], [-6.31, 4.4, 34.78], [-4.74, 5.88, 34.04], [-6.31, 5.88, 32.99], [-7.87, 4.39, 32.26], [-6.31, -0.04, 30.32], [-7.91, 4.4, 29.9], [-1.57, 4.4, 41.38], [-3.15, 2.91, 40.89], [-1.57, 4.4, 39.03], [-3.15, 5.89, 38.38], [-3.15, 4.4, 37.31], [-4.73, 2.91, 36.58], [-3.16, 4.4, 34.79], [-1.58, 5.89, 34.08], [-3.18, 5.88, 33.0], [-4.74, 4.39, 32.26], [-3.12, 5.88, 30.41], [-4.71, 4.4, 29.9], [-11.04, 4.4, 41.38], [-12.62, 2.91, 40.89], [-11.04, 4.4, 39.03], [-12.62, 5.89, 38.38], [-12.62, 4.4, 37.31], [-1.57, 2.91, 36.58], [-12.62, 4.4, 34.8], [-11.04, 5.89, 34.08], [-12.62, 5.89, 33.0], [-1.61, 4.4, 32.37], [-12.62, 5.87, 30.51], [-1.54, 4.4, 30.03]], "largest_force_eV_per_A": 0.056}, "notes_on_the_results": {"warnings": ["The joined cell has rearranged, moving an atom of Li in LiAlGe by 1.6 Å, and another search could end elsewhere.", "The crystals have begun to react or mix, and the values include that. These atoms have lost at least half of their shortest bonds to their own crystal, and are bonded to the other: 1 Li of LiAlGe (from Ge to B)."]}, "run_times": ["structure search with the learned potential PET-MAD and D3 (195 atoms): 279 s on 16 vCPUs (AMD EPYC).", "r²SCAN+rVV10 potentials and edges of a bulk crystal in our DFT code (3 atoms): 5 s on 16 vCPUs (AMD EPYC).", "HSE06 band edges of a bulk crystal in our DFT code (3 atoms): 5 s on 16 vCPUs (AMD EPYC).", "r²SCAN+rVV10 relaxation of a slab in our DFT code, 3 runs (96 to 195 atoms): 78 to 1,245 s each on 16 vCPUs (AMD EPYC, Intel Xeon).", "r²SCAN+rVV10 single point of a slab in our DFT code (195 atoms): 544 s on 60 vCPUs (Intel Xeon).", "r²SCAN+rVV10 single point of a slab in our DFT code, 2 runs (96 to 99 atoms): 67 to 227 s each on 16 vCPUs (Intel Xeon)."]}